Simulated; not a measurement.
{"material": "Im-3m Nb(110) on Cmce BaSiN₂(010)", "family": "metals on semiconductors and insulators", "design": {"substrate": "BaSiN2", "film": "Nb", "fit": 1}, "method": "One abrupt interface between two stoichiometric slabs in vacuum, at 0 K, with the film strained to the substrate. Indices are on the axes of each space group's standard setting. Each crystal was relaxed beforehand in r²SCAN+rVV10 in VASP. The learned potential PET-MAD ranked its faces and endings, and with D3 chose the arrangement, and but for magnetic metals and some other magnets set the film's thinning and inner displacements and each slab's far face, which DFT holds as they are. r²SCAN+rVV10 in our DFT code (PAW, 480 eV, dipole correction) relaxed up to 6 Å on each side of the interface, and the same atoms of each slab alone, for up to three pairs of endings. The values are those of the pair with the highest work of separation less the cost of its two cuts, which is the potential's less what the bare slabs gain in DFT. Band edges are those of the unstrained bulk crystals in HSE06, plus any spin–orbit shift from r²SCAN in VASP, lined up by the atoms' potentials in each slab's middle, and followed to the interface along any field there.", "check_against_measurements": {"summary": "The barriers were compared with published measurements on 249 pairs, whatever face was measured and with a pair's two barriers related by its measured gap, and were 0.45 eV off for electrons and 0.53 for holes (root mean square), with the largest misses on wide gaps. Their differences between two substrates under one metal beat predicting none, though for electrons only narrowly without the gaps of over 5 eV, but those between two metals on one substrate didn't: they were 0.44 eV off against 0.38, though 70% of those measured at 0.2 eV or more had the right sign. The works were compared with those of 62 pairs, mostly from liquid drops on ceramics or glass and then raised by 28% (the median by which the solid metals' calculated surface energies exceed their liquids' measured surface tensions), and were 0.76 J/m² too high on average, most of all on nitrides, SiC and diamond, and their differences were worse than predicting none (1.04 against 0.54 J/m²). The dipole is unchecked. Where two metals' barriers were calculated to differ by 0.65 eV or more, the measured difference was typically a third of that, so a ranking of metals is the calculation's, and may not hold in real contacts. The 25 electron barriers that were calculated at 0.6 eV or less, with 1.5 eV or more for holes, were 0.5 eV too low on average. About a fifth of the library was added after this comparison: most of its magnets, ordered alloys and semimetals, every crystal of over 24 atoms, and those with Pr, Nd or a noble gas. Eleven electron barriers with those metals, seven of them Cr's, were then 0.77 eV off, or 0.43 without Cr on BN, which was 2.2 eV too low. Three more were stopped unfinished.", "properties": {"electron barrier": {"bar": "missed, with an error in a change of substrate of 0.63 eV, against a bar of 0.40 and 1.31 for predicting no change", "least_change_taken_as_resolved": "0.65 eV"}, "hole barrier": {"bar": "missed, with an error in a change of substrate of 0.80 eV, against a bar of 0.40 and 1.71 for predicting no change", "least_change_taken_as_resolved": "0.8 eV"}}, "failed": {"a barrier's change between two metals on one substrate": "an error of 0.44 eV, against a bar of 0.40 and 0.38 for predicting no change", "work of separation": "an error in a change of 1.04 J/m², against a bar of 0.45 and 0.54 for predicting no change"}}, "known_limit": "Against measurements of liquid metals on crystals with a gap, this method's works of separation did worse than predicting no change. They are those of ideal, clean faces, and can be many times the measured ones, above all on diamond, SiC and nitrides. Our DFT code often warns that a k-mesh, which is shifted off Γ, lacks the crystal's symmetry. For 107 bulk crystals with that warning, the HSE06 gaps were within 0.1 eV of VASP's. Its effect on the slabs is untested.", "warnings": ["Nothing tests how far the two crystals would react in time, or whether this interface could be grown. Other faces, endings or oxygen contents can give very different values."], "caution": "Some of these results are doubtful; see the notes after them.", "substrate": {"formula": "BaSiN2", "space_group": "Cmce", "lattice_lengths_A": [5.599, 11.371, 7.574], "face": "(010)", "cells_in_the_ending": 1, "outer_planes_before_relaxing": "Ba₂, N₄ at 0.7 Å, Si₂ at 1.3 Å, Si₂ at 2.4 Å", "on_the_relaxed_bare_face": "each element's outermost atom lies at a depth of 0.0 Å for Ba, 0.6 Å for N and 1.2 Å for Si", "hse06_gap_eV": 4.14, "r2scan_rvv10_gap_without_spin_orbit_coupling_eV": 3.4, "spin_orbit_coupling_included": true, "bare_ionisation_energy_eV": 2.33, "bare_electron_affinity_eV": -1.8}, "film": {"formula": "Nb", "space_group": "Im-3m", "lattice_lengths_A": [3.294, 3.294, 3.294], "face": "(110)", "cells_in_the_ending": 1, "outer_planes_before_relaxing": "Nb, Nb at 2.3 Å", "note": "The lattice lengths are the unstrained crystal's, and the bare levels the strained film's.", "bare_work_function_eV": 4.68}, "fit": "11 cells of Nb(110) on 2 of BaSiN₂(010), with [1-13] along [100], in 84.8 Å² and 183 atoms; the film is strained by +2.5% and −2.0% in the plane and −0.1% along its normal", "values": {"electron_barrier_eV": 3.7, "hole_barrier_eV": 0.44, "work_of_separation_J_per_m2": 0.65, "shortest_distance_across_A": 3.8, "interface_dipole_eV": 2.79}, "standard_errors": {"electron_barrier_eV": 0.2, "hole_barrier_eV": 0.2, "interface_dipole_eV": 0.2}, "definitions": {"electron_barrier_eV": "The substrate's conduction edge less the Fermi level.", "hole_barrier_eV": "The Fermi level less the substrate's valence edge.", "work_of_separation_J_per_m2": "The energy to part the interface into two relaxed slabs, with the film still strained.", "shortest_distance_across_A": "The shortest distance between an atom of the substrate and one of the film.", "interface_dipole_eV": "How far joining raises the film's levels against the substrate's, from where a common vacuum level puts them.", "standard_errors": "Rough allowances for tied endings, a field in a slab, charge in r²SCAN's bands or a semimetal's gap on the k-mesh. They aren't statistical, and leave out the method's own error."}, "search": ["the learned potential PET-MAD, with D3's dispersion, relaxed 32 placings, and has a work of separation of 0.47 J/m² for this one", "BaSiN₂ ends, before relaxing and in one cell of its face, in Ba₂, N₄ at 0.7 Å, Si₂ at 1.3 Å, Si₂ at 2.4 Å"], "other_endings": [], "bonding": "shortest distance across 3.80 Å (Nb–Ba, the film's atom first); contacts within 1.17 times their covalent radii and 0.7 Å of both atoms' shortest: Nb–Ba 9.4 per nm² at 3.80–4.33 Å", "structure": {"cell_A": [[5.599, 0.0, 0.0], [0.0, 15.148, 0.0], [0.0, 0.0, 48.0]], "symbols": "Ba Ba N N N N Si Si Si Si N N N N Ba Ba Ba Ba N N N N Si Si Si Si N N N N Ba Ba Ba Ba N N N N Si Si Si Si N N N N Ba Ba Ba Ba N N N N Si Si Si Si N N N N Ba Ba Ba Ba N N N N Si Si Si Si N N N N Ba Ba Ba Ba N N N N Si Si Si Si N N N N Ba Ba Ba Ba N N N N Si Si Si Si N N N N Ba Ba Ba Ba N N N N Si Si Si Si N N N N Ba Ba Nb Nb Nb Nb Nb Nb Nb Nb Nb Nb Nb Nb Nb Nb Nb Nb Nb Nb Nb Nb Nb Nb Nb Nb Nb Nb Nb Nb Nb Nb Nb Nb Nb Nb Nb Nb Nb Nb Nb Nb Nb Nb Nb Nb Nb Nb Nb Nb Nb Nb Nb Nb Nb Nb Nb", "substrate_atoms": 128, "positions_from_the_learned_potential_A": [[2.8, 0.37, 7.1], [0.0, 3.43, 7.09], [2.8, 3.13, 7.81], [5.6, 0.67, 7.8], [1.4, 5.69, 7.89], [4.2, 5.69, 7.89], [2.8, 4.82, 8.37], [0.0, 6.56, 8.37], [2.8, 2.72, 9.53], [0.0, 1.09, 9.53], [4.2, 1.9, 10.09], [1.4, 1.9, 10.09], [2.8, 4.39, 10.1], [0.0, 6.99, 10.1], [2.8, 7.06, 10.82], [0.0, 4.32, 10.83], [0.0, 0.49, 12.77], [2.8, 3.3, 12.77], [0.0, 3.18, 13.49], [2.8, 0.61, 13.49], [4.2, 5.68, 13.54], [1.4, 5.68, 13.54], [0.0, 4.85, 14.08], [2.8, 6.51, 14.08], [5.6, 2.72, 15.2], [2.8, 1.06, 15.2], [1.4, 1.89, 15.75], [4.2, 1.89, 15.75], [0.0, 4.4, 15.8], [2.8, 6.96, 15.8], [5.6, 7.08, 16.51], [2.8, 4.28, 16.51], [2.8, 0.49, 18.46], [0.0, 3.3, 18.46], [2.8, 3.18, 19.17], [0.0, 0.61, 19.17], [1.4, 5.68, 19.22], [4.2, 5.68, 19.22], [2.8, 4.85, 19.77], [0.0, 6.51, 19.77], [2.8, 2.72, 20.89], [5.6, 1.06, 20.89], [4.2, 1.89, 21.43], [1.4, 1.89, 21.43], [2.8, 4.4, 21.48], [0.0, 6.96, 21.48], [2.8, 7.08, 22.2], [5.6, 4.28, 22.2], [5.6, 0.52, 24.19], [2.8, 3.26, 24.19], [5.59, 3.19, 24.85], [2.79, 0.58, 24.84], [4.2, 5.67, 24.84], [1.4, 5.67, 24.84], [5.6, 4.87, 25.43], [2.8, 6.47, 25.43], [5.59, 2.75, 26.6], [2.79, 1.0, 26.58], [1.38, 1.87, 27.05], [4.18, 1.88, 27.04], [5.6, 4.44, 27.15], [2.79, 6.9, 27.15], [0.0, 7.22, 28.01], [2.79, 4.11, 28.03], [2.8, 7.94, 7.1], [0.0, 11.01, 7.09], [2.8, 10.71, 7.81], [5.6, 8.24, 7.8], [1.4, 13.26, 7.89], [4.2, 13.26, 7.89], [2.8, 12.39, 8.37], [0.0, 14.13, 8.37], [2.8, 10.29, 9.53], [0.0, 8.66, 9.53], [4.2, 9.47, 10.09], [1.4, 9.48, 10.09], [2.8, 11.97, 10.1], [0.0, 14.56, 10.1], [2.8, 14.63, 10.82], [0.0, 11.89, 10.83], [0.0, 8.07, 12.77], [2.8, 10.87, 12.77], [0.0, 10.75, 13.49], [2.8, 8.19, 13.49], [4.2, 13.25, 13.54], [1.4, 13.25, 13.54], [0.0, 12.42, 14.08], [2.8, 14.09, 14.08], [5.6, 10.3, 15.2], [2.8, 8.64, 15.2], [1.4, 9.47, 15.75], [4.2, 9.47, 15.75], [0.0, 11.97, 15.8], [2.8, 14.54, 15.8], [5.6, 14.66, 16.51], [2.8, 11.85, 16.51], [2.8, 8.07, 18.46], [0.0, 10.87, 18.46], [2.8, 10.75, 19.17], [0.0, 8.19, 19.17], [1.4, 13.25, 19.22], [4.2, 13.25, 19.22], [2.8, 12.42, 19.77], [0.0, 14.09, 19.77], [2.8, 10.3, 20.89], [5.6, 8.64, 20.89], [4.2, 9.47, 21.43], [1.4, 9.47, 21.43], [2.8, 11.97, 21.48], [0.0, 14.54, 21.48], [2.8, 14.66, 22.2], [5.6, 11.85, 22.2], [5.6, 8.09, 24.2], [2.8, 10.82, 24.18], [5.59, 10.76, 24.84], [2.8, 8.15, 24.85], [4.2, 13.24, 24.81], [1.4, 13.24, 24.8], [5.6, 12.44, 25.41], [2.79, 14.04, 25.4], [5.6, 10.34, 26.59], [2.8, 8.59, 26.59], [1.4, 9.47, 27.04], [4.2, 9.46, 27.04], [5.6, 12.03, 27.12], [2.79, 14.46, 27.11], [5.57, 14.77, 28.01], [2.8, 11.72, 27.97], [0.01, 5.22, 40.91], [1.55, 5.91, 38.69], [0.02, 5.22, 36.34], [1.53, 5.91, 34.01], [5.56, 5.21, 31.73], [0.52, 7.98, 40.91], [2.06, 8.67, 38.69], [0.53, 7.98, 36.34], [2.05, 8.66, 34.0], [0.5, 7.95, 31.82], [3.07, 6.6, 40.91], [4.6, 7.29, 38.69], [3.08, 6.6, 36.34], [4.58, 7.28, 34.0], [3.04, 6.58, 31.71], [1.03, 10.73, 40.91], [2.57, 11.42, 38.69], [1.04, 10.73, 36.34], [2.56, 11.4, 34.0], [1.01, 10.72, 31.76], [3.58, 9.35, 40.91], [5.11, 10.04, 38.69], [3.59, 9.35, 36.34], [5.1, 10.03, 34.0], [3.55, 9.34, 31.73], [1.54, 13.48, 40.91], [3.07, 14.17, 38.69], [1.55, 13.48, 36.34], [3.07, 14.18, 34.02], [1.54, 13.47, 31.8], [4.09, 12.11, 40.91], [0.02, 12.8, 38.69], [4.1, 12.11, 36.34], [0.02, 12.79, 34.02], [4.09, 12.11, 31.79], [2.05, 1.09, 40.91], [3.58, 1.78, 38.69], [2.06, 1.09, 36.34], [3.58, 1.78, 34.01], [2.03, 1.09, 31.74], [4.6, 14.86, 40.91], [0.53, 0.4, 38.69], [4.61, 14.86, 36.34], [0.53, 0.41, 34.01], [4.59, 14.86, 31.83], [2.56, 3.84, 40.91], [4.09, 4.53, 38.69], [2.57, 3.84, 36.34], [4.08, 4.53, 34.0], [2.52, 3.84, 31.84], [5.1, 2.47, 40.91], [1.04, 3.16, 38.69], [5.11, 2.47, 36.34], [1.02, 3.16, 34.01], [5.08, 2.44, 31.74]], "relaxed_positions_A": [[2.8, 0.37, 7.1], [0.0, 3.43, 7.09], [2.8, 3.13, 7.81], [5.6, 0.67, 7.8], [1.4, 5.69, 7.89], [4.2, 5.69, 7.89], [2.8, 4.82, 8.37], [0.0, 6.56, 8.37], [2.8, 2.72, 9.53], [0.0, 1.09, 9.53], [4.2, 1.9, 10.09], [1.4, 1.9, 10.09], [2.8, 4.39, 10.1], [0.0, 6.99, 10.1], [2.8, 7.06, 10.82], [0.0, 4.32, 10.83], [0.0, 0.49, 12.77], [2.8, 3.3, 12.77], [0.0, 3.18, 13.49], [2.8, 0.61, 13.49], [4.2, 5.68, 13.54], [1.4, 5.68, 13.54], [0.0, 4.85, 14.08], [2.8, 6.51, 14.08], [5.6, 2.72, 15.2], [2.8, 1.06, 15.2], [1.4, 1.89, 15.75], [4.2, 1.89, 15.75], [0.0, 4.4, 15.8], [2.8, 6.96, 15.8], [5.6, 7.08, 16.51], [2.8, 4.28, 16.51], [2.8, 0.49, 18.46], [0.0, 3.3, 18.46], [2.8, 3.18, 19.17], [0.0, 0.61, 19.17], [1.4, 5.68, 19.22], [4.2, 5.68, 19.22], [2.8, 4.85, 19.77], [0.0, 6.51, 19.77], [2.8, 2.72, 20.89], [5.6, 1.06, 20.89], [4.2, 1.89, 21.43], [1.4, 1.89, 21.43], [2.8, 4.4, 21.48], [0.0, 6.96, 21.48], [2.8, 7.08, 22.2], [5.6, 4.28, 22.2], [5.6, 0.53, 24.17], [2.8, 3.25, 24.17], [5.6, 3.21, 24.84], [2.79, 0.57, 24.84], [4.2, 5.68, 24.84], [1.4, 5.68, 24.84], [5.6, 4.88, 25.43], [2.8, 6.47, 25.43], [5.59, 2.77, 26.58], [2.79, 1.0, 26.58], [1.39, 1.88, 26.99], [4.19, 1.89, 26.99], [5.59, 4.44, 27.14], [2.8, 6.91, 27.14], [0.0, 7.2, 27.98], [2.79, 4.14, 27.99], [2.8, 7.94, 7.1], [0.0, 11.01, 7.09], [2.8, 10.71, 7.81], [5.6, 8.24, 7.8], [1.4, 13.26, 7.89], [4.2, 13.26, 7.89], [2.8, 12.39, 8.37], [0.0, 14.13, 8.37], [2.8, 10.29, 9.53], [0.0, 8.66, 9.53], [4.2, 9.47, 10.09], [1.4, 9.48, 10.09], [2.8, 11.97, 10.1], [0.0, 14.56, 10.1], [2.8, 14.63, 10.82], [0.0, 11.89, 10.83], [0.0, 8.07, 12.77], [2.8, 10.87, 12.77], [0.0, 10.75, 13.49], [2.8, 8.19, 13.49], [4.2, 13.25, 13.54], [1.4, 13.25, 13.54], [0.0, 12.42, 14.08], [2.8, 14.09, 14.08], [5.6, 10.3, 15.2], [2.8, 8.64, 15.2], [1.4, 9.47, 15.75], [4.2, 9.47, 15.75], [0.0, 11.97, 15.8], [2.8, 14.54, 15.8], [5.6, 14.66, 16.51], [2.8, 11.85, 16.51], [2.8, 8.07, 18.46], [0.0, 10.87, 18.46], [2.8, 10.75, 19.17], [0.0, 8.19, 19.17], [1.4, 13.25, 19.22], [4.2, 13.25, 19.22], [2.8, 12.42, 19.77], [0.0, 14.09, 19.77], [2.8, 10.3, 20.89], [5.6, 8.64, 20.89], [4.2, 9.47, 21.43], [1.4, 9.47, 21.43], [2.8, 11.97, 21.48], [0.0, 14.54, 21.48], [2.8, 14.66, 22.2], [5.6, 11.85, 22.2], [5.6, 8.1, 24.17], [2.8, 10.83, 24.17], [5.59, 10.78, 24.84], [2.8, 8.14, 24.84], [4.2, 13.25, 24.83], [1.4, 13.25, 24.83], [5.6, 12.46, 25.42], [2.79, 14.04, 25.42], [5.6, 10.35, 26.58], [2.8, 8.58, 26.58], [1.4, 9.47, 26.99], [4.2, 9.47, 26.99], [5.6, 12.02, 27.13], [2.79, 14.48, 27.13], [5.59, 14.77, 27.98], [2.8, 11.73, 27.97], [-0.0, 5.22, 40.87], [1.53, 5.91, 38.65], [0.01, 5.22, 36.3], [1.53, 5.91, 33.97], [5.59, 5.22, 31.7], [0.51, 7.97, 40.87], [2.04, 8.66, 38.65], [0.52, 7.97, 36.3], [2.05, 8.66, 33.98], [0.51, 7.96, 31.75], [3.05, 6.59, 40.87], [4.59, 7.29, 38.65], [3.06, 6.6, 36.3], [4.58, 7.28, 33.98], [3.05, 6.58, 31.69], [1.02, 10.73, 40.87], [2.55, 11.42, 38.65], [1.03, 10.73, 36.3], [2.55, 11.41, 33.97], [1.02, 10.73, 31.7], [3.56, 9.35, 40.87], [5.1, 10.04, 38.65], [3.57, 9.35, 36.3], [5.09, 10.03, 33.97], [3.56, 9.35, 31.7], [1.53, 13.48, 40.87], [3.06, 14.17, 38.65], [1.54, 13.48, 36.3], [3.06, 14.17, 33.99], [1.54, 13.48, 31.73], [4.07, 12.1, 40.87], [0.01, 12.79, 38.65], [4.08, 12.1, 36.3], [0.01, 12.79, 33.98], [4.08, 12.1, 31.73], [2.04, 1.09, 40.87], [3.57, 1.78, 38.65], [2.05, 1.09, 36.3], [3.57, 1.78, 33.97], [2.04, 1.08, 31.69], [4.58, 14.86, 40.87], [0.51, 0.4, 38.65], [4.59, 14.86, 36.3], [0.52, 0.4, 33.98], [4.59, 14.86, 31.75], [2.55, 3.84, 40.87], [4.08, 4.53, 38.65], [2.55, 3.84, 36.3], [4.08, 4.53, 33.98], [2.55, 3.84, 31.77], [5.09, 2.46, 40.87], [1.02, 3.15, 38.65], [5.1, 2.46, 36.3], [1.02, 3.15, 33.98], [5.09, 2.45, 31.69]], "largest_force_eV_per_A": 0.024}, "notes_on_the_results": {"warnings": ["Alone, the slab of BaSiN₂ has states deep in its gap, as a face that isn't fully reconstructed does. Its bare levels, the dipole and the work may therefore be far from a real surface's, and so may the line-up where the crystals hardly bond.", "The Fermi level has reached r²SCAN's own valence band, whose carriers hold it back, so the barriers are less sure. The edges are read just behind the relaxed atoms."]}, "run_times": ["structure search with the learned potential PET-MAD and D3 (183 atoms): 293 s on 16 vCPUs (AMD EPYC).", "r²SCAN+rVV10 potentials and edges of a bulk crystal in our DFT code (16 atoms): 5 s on 16 vCPUs (AMD EPYC).", "HSE06 band edges of a bulk crystal in our DFT code (16 atoms): 11 s on 16 vCPUs (Intel Xeon).", "r²SCAN+rVV10 relaxation of a slab in our DFT code, 3 runs (55 to 183 atoms): 63 to 1,642 s each on 16 vCPUs (AMD EPYC, Intel Xeon).", "r²SCAN+rVV10 single point of a slab in our DFT code, 3 runs (55 to 183 atoms): 72 to 1,006 s each on 16 vCPUs (Intel Xeon)."]}